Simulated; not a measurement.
{"property": "local vibrational modes of a defect", "host": "polar orthorhombic HfO₂", "formula": "HfO2", "defect": "Si on a site of Hf paired with Zr on a site of Hf", "symbol": "Si_Hf–Zr_Hf", "charge": "-1", "space_group_of_the_host": "Pca2_1", "series": ["Local modes of Si on a site of Hf paired with another defect, in polar orthorhombic HfO₂", "Local modes of Si_Hf–Zr_Hf in polar orthorhombic HfO₂, by charge", "Local modes of Si_Hf–Zr_Hf(-1) across hosts"], "method": "Every value is calculated by DFT, and not measured, in the plane-wave PAW program VASP 6.6.1, and is in the meta-GGA r²SCAN unless it's under another method's name. The cell has 96 sites, on the lattice of r²SCAN in our DFT code, with one mean-value k-point, a cutoff of 500 eV and the PAW files Hf_sv_GW, O_GW_new, Si and Zr_sv_GW. Its charge has a uniform background, and its forces no correction for that. Each run began with a rough one in PBEsol, from neutral atoms, whose mismatch in charge can set off a BRMIX warning there. The form and spin that it starts from were the lowest at this charge in HSE06, in a search of many sites, shapes and spins in our DFT code, on an earlier build, in which this charge is stable for some Fermi levels. That leaves out states whose carrier spreads into the host's bands. Such a search misses a lower form in about 4% of cases. r²SCAN relaxed that start, and moved the light atom (Si#1) by ±0.02 Å along three axes. The other force constants began as the perfect supercell's in r²SCAN, with guessed springs for new bonds. Those that a local mode needs were then calculated, by further moves along it, until at least 95% of it lay along calculated moves. That analysis is by our own code. To compare methods, the screened hybrid HSE06 and the GGAs PBEsol and RPBE were each set to relax the defect in that cell, and to move it there along the highest of those modes, up to three (only the highest of a degenerate set), allowing for a small change in their shape. All keep that one lattice. Each method's own would change its values. There is no dispersion term, spin–orbit coupling, temperature or zero-point expansion of the lattice.", "lab_check": "For modes of heavier atoms, r²SCAN passed a check against 45 measured lines in semiconductors, with none in an oxide. It found no mode for one. Its harmonic values of the rest were 2.0% off on average and 9% at worst, and its changes between defects in one host were 8% off, with the right sign in 269 of the 270 that were over 3%. HSE06 was about 2% off, and PBEsol and RPBE 3 to 4% too low. Over both H and heavier atoms, 45 isotope shifts were 4.6% off. Most of the measured lines were read in abstracts, reviews and tables, and no mode in a gap of the host's bands was among them.", "known_error": "In 95 defects in oxides, nitrides and other crystals with wide gaps, a cell of about twice this size changed local modes by 0.5% on average and 2.6% at most, but for one that relaxed otherwise. A 2×2×2 k-mesh changed those of about 120 defects by 0.2% on average and 3% at most. Harder PAW files at 950 eV changed 115 defects' modes by 0.5% on average and 7% at most. Moving every atom changed three defects' by at most 0.2%. A mode near a band's edge can count as local in one cell and not in another, and one can be missed if it's weakly localised, above all in a gap, or if it lies mostly on a displaced neighbour. Under 1,000 cm⁻¹ HSE06's values, which come from its forces, are now and then rough. ", "definitions": "A local mode here lies outside the perfect crystal's phonon bands (over 1% above their top, or in a gap and 2.5% clear of them), and has at least 30% of its kinetic energy on the light atoms and their neighbours. The defect's other atoms may have modes of their own, which are given apart, and only where they were calculated and lie over 2% above the bands. The point group is that of the atoms within about 3 Å of the defect, to 0.05 Å. Modes that it makes degenerate are given as one, at their mean, since the cell's shape and its k-points can split them, and can lower the point group too. Wavenumbers are harmonic unless they're called anharmonic, and are for each element's commonest isotope. Whether a mode shows in infrared absorption or Raman scattering isn't calculated. A light atom's force constants and own wavenumbers are with every other atom held, along its three principal axes, and aren't lines of a spectrum. Its quartiles are those of the wavenumbers among which its kinetic energy along that axis is shared once all atoms move. Inside the host's bands these are rough, since they rest mostly on the perfect crystal's force constants, and are no sharp lines. A small v is a vacancy.", "notes": ["In the search this charge was stable over less than 0.15 eV of Fermi levels in HSE06, so it may not occur in equilibrium."], "structure_in_r²SCAN": {"shape": "One Si lies 0.61 Å from a 7-fold site of Hf, with 3 O at 1.67 to 1.71 Å. One Zr lies on a 7-fold site of Hf, with 7 O at 2.06 to 2.25 Å. Those two atoms are 3.26 Å apart.", "point_group": "C1", "atoms_Å": {"Si#1": "0.000 0.000 0.000", "O#2": "-0.979 1.168 -0.693", "O#3": "0.310 0.491 1.588", "O#4": "1.491 0.410 -0.733", "Zr#5": "2.094 -0.606 2.421"}, "largest_force_left_eV/Å": 0.008}, "electrons_in_r²SCAN": {"net_spin_μB": 1, "moments_in_the_atoms'_spheres_μB": {"Si#1": 0.35, "O#2": 0.06}, "least_gap_within_one_spin_at_the_k_point_eV": 2.12, "energies_of_other_net_spins_above_it_unrelaxed_eV": {"3 μB": 4.96}}, "top_of_the_host's_phonon_bands_in_r²SCAN": "786 cm⁻¹, from the force constants of a perfect cell of 144 sites. Those lack the long-range field of the longest longitudinal optical waves, which may lie higher, or in a gap. Without that field a gap among the optical bands can also close, and a mode in it then isn't listed.", "local_modes": [{"r²SCAN_wavenumber_cm⁻¹": 830, "degeneracy": 1, "lies": "6% above the host's phonon bands, but so near them that the longest longitudinal optical waves, which the cell lacks, may reach it", "motion": "It mainly stretches O#2–Si#1.", "shares_of_its_kinetic_energy": {"O#2": 0.62, "Si#1": 0.19}, "moves_for_a_longest_of_1": {"Si#1": "0.24 -0.29 0.19", "O#2": "-0.64 0.69 -0.35", "O#3": "-0.04 0.06 0.04", "O#4": "0.13 0.05 -0.06"}, "changes_of_bonds_with_those_moves": {"Si#1–O#2": 1.42}, "isotopes_in_r²SCAN": [{"change": "³⁰Si in place of ²⁸Si at Si#1", "wavenumber_cm⁻¹": 825, "shift_cm⁻¹": -5.2}, {"change": "¹⁸O in place of ¹⁶O at O#2", "wavenumber_cm⁻¹": 803, "shift_cm⁻¹": -27.4}], "by_method_cm⁻¹": {"r²SCAN": 830, "HSE06": 840, "PBEsol": 774, "RPBE": 781}, "methods'_range_as_%_of_their_mean": 8.2}], "light_atoms_in_r²SCAN": [{"atom": "Si#1", "neighbours_Å": {"O#2": 1.675, "O#3": 1.691, "O#4": 1.712}, "principal_axes": [{"axis": "-0.58 0.22 -0.78", "force_constant_eV/Å²": 30.3, "own_wavenumber_cm⁻¹": 542, "quartiles_cm⁻¹": [300, 400, 770]}, {"axis": "-0.69 0.38 0.62", "force_constant_eV/Å²": 25.1, "own_wavenumber_cm⁻¹": 493, "quartiles_cm⁻¹": [300, 350, 660]}, {"axis": "-0.43 -0.90 0.07", "force_constant_eV/Å²": 18.2, "own_wavenumber_cm⁻¹": 421, "quartiles_cm⁻¹": [250, 360, 430]}]}], "bonds_by_method_Å": {"mean from Si#1 to O#2, O#3 and O#4": {"r²SCAN": 1.692, "HSE06": 1.687, "PBEsol": 1.718, "RPBE": 1.723}}, "host_crystal": {"primitive_cell_Å": ["0.0000 5.0301 0.0000", "0.0000 0.0000 5.0588", "5.2461 0.0000 0.0000"], "supercell_matrices": {"96 sites": [[0, 0, 2], [1, 2, 0], [-2, 0, 1]]}}, "run_times": ["r²SCAN relaxation, force constants and local modes, in VASP, in the small cell (96 atoms): 8,060 s on 32 vCPUs (AMD EPYC).", "HSE06 relaxation and displacements, in VASP, in the small cell (96 atoms): 17,035 s on 32 vCPUs (AMD EPYC).", "PBEsol relaxation and displacements, in VASP, in the small cell (96 atoms): 1,057 s on 32 vCPUs (Intel Xeon).", "RPBE relaxation and displacements, in VASP, in the small cell (96 atoms): 1,626 s on 32 vCPUs (AMD EPYC).", "r²SCAN single point at another spin, in VASP, in the small cell (96 atoms): 238 s on 32 vCPUs (Intel Xeon)."]}